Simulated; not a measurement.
{"material": "P4/nmm TaMoN(001) on R3m GeTe(11-20)", "family": "metals on semiconductors and insulators", "design": {"substrate": "GeTe", "film": "TaMoN", "fit": 1}, "method": "One abrupt interface between two stoichiometric slabs in vacuum, at 0 K, with the film strained to the substrate. Indices are on the axes of each space group's standard setting. Each crystal was relaxed beforehand in r²SCAN+rVV10 in VASP. The learned potential PET-MAD ranked its faces and endings, and with D3 chose the arrangement, and but for magnetic metals and some other magnets set the film's thinning and inner displacements and each slab's far face, which DFT holds as they are. r²SCAN+rVV10 in our DFT code (PAW, 480 eV, dipole correction) relaxed up to 6 Å on each side of the interface, and the same atoms of each slab alone, for up to three pairs of endings. The values are those of the pair with the highest work of separation less the cost of its two cuts, which is the potential's less what the bare slabs gain in DFT. Band edges are those of the unstrained bulk crystals in HSE06, plus any spin–orbit shift, lined up by the atoms' potentials in each slab's middle, and followed to the interface along any field there. The spin–orbit shifts of GeTe are HSE06's own, on that build. They're how far the whole zone's edges move, against the mean potential, when the coupling is turned on.", "check_against_measurements": {"summary": "The barriers were compared with published measurements on 249 pairs, whatever face was measured and with a pair's two barriers related by its measured gap, and were 0.45 eV off for electrons and 0.53 for holes (root mean square), with the largest misses on wide gaps. Their differences between two substrates under one metal beat predicting none, though for electrons only narrowly without the gaps of over 5 eV, but those between two metals on one substrate didn't: they were 0.44 eV off against 0.38, though 70% of those measured at 0.2 eV or more had the right sign. The works were compared with those of 62 pairs, mostly from liquid drops on ceramics or glass and then raised by 28% (the median by which the solid metals' calculated surface energies exceed their liquids' measured surface tensions), and were 0.76 J/m² too high on average, most of all on nitrides, SiC and diamond, and their differences were worse than predicting none (1.04 against 0.54 J/m²). The dipole is unchecked. Where two metals' barriers were calculated to differ by 0.65 eV or more, the measured difference was typically a third of that, so a ranking of metals is the calculation's, and may not hold in real contacts. The 25 electron barriers that were calculated at 0.6 eV or less, with 1.5 eV or more for holes, were 0.5 eV too low on average. About a fifth of the library was added after this comparison: most of its magnets, ordered alloys and semimetals, every crystal of over 24 atoms, and those with Pr, Nd or a noble gas. Eleven electron barriers with those metals, seven of them Cr's, were then 0.77 eV off, or 0.43 without Cr on BN, which was 2.2 eV too low. Three more were stopped unfinished.", "properties": {"electron barrier": {"bar": "missed, with an error in a change of substrate of 0.63 eV, against a bar of 0.40 and 1.31 for predicting no change", "least_change_taken_as_resolved": "0.65 eV"}, "hole barrier": {"bar": "missed, with an error in a change of substrate of 0.80 eV, against a bar of 0.40 and 1.71 for predicting no change", "least_change_taken_as_resolved": "0.8 eV"}}, "failed": {"a barrier's change between two metals on one substrate": "an error of 0.44 eV, against a bar of 0.40 and 0.38 for predicting no change", "work of separation": "an error in a change of 1.04 J/m², against a bar of 0.45 and 0.54 for predicting no change"}}, "known_limit": "Against measurements of liquid metals on crystals with a gap, this method's works of separation did worse than predicting no change. They are those of ideal, clean faces, and can be many times the measured ones, above all on diamond, SiC and nitrides. Our DFT code often warns that a k-mesh, which is shifted off Γ, lacks the crystal's symmetry. For 107 bulk crystals with that warning, the HSE06 gaps were within 0.1 eV of VASP's. Its effect on the slabs is untested.", "warnings": ["Nothing tests how far the two crystals would react in time, or whether this interface could be grown. Other faces, endings or oxygen contents can give very different values."], "caution": "Some of these results are doubtful; see the notes after them.", "substrate": {"formula": "GeTe", "space_group": "R3m", "lattice_lengths_A": [4.177, 4.177, 10.751], "face": "(11-20)", "cells_in_the_ending": 1, "outer_planes_before_relaxing": "GeTe, GeTe at 2.1 Å", "on_the_relaxed_bare_face": "each element's outermost atom lies at a depth of 0.0 Å for Te and 0.2 Å for Ge", "hse06_gap_eV": 0.6, "r2scan_rvv10_gap_without_spin_orbit_coupling_eV": 0.55, "spin_orbit_coupling_included": true, "bare_ionisation_energy_eV": 4.68, "bare_electron_affinity_eV": 4.08}, "film": {"formula": "TaMoN", "space_group": "P4/nmm", "lattice_lengths_A": [3.072, 3.072, 7.81], "face": "(001)", "cells_in_the_ending": 1, "outer_planes_before_relaxing": "N, Ta at 0.3 Å, Mo at 2.2 Å", "on_the_relaxed_bare_face": "each element's outermost atom lies at a depth of 0.0 Å for N, 0.4 Å for Ta and 2.2 Å for Mo", "note": "The lattice lengths are the unstrained crystal's, and the bare levels the strained film's.", "bare_work_function_eV": 2.89}, "fit": "8 cells of TaMoN(001) on 3 of GeTe(11-20), with [110] along [1-10-1], in 77.8 Å² and 162 atoms; the film is strained by +4.8% and −1.7% in the plane and −0.8% along its normal", "values": {"electron_barrier_eV": 0.24, "hole_barrier_eV": 0.36, "work_of_separation_J_per_m2": 1.02, "shortest_distance_across_A": 2.68, "interface_dipole_eV": -1.44}, "standard_errors": {}, "definitions": {"electron_barrier_eV": "The substrate's conduction edge less the Fermi level.", "hole_barrier_eV": "The Fermi level less the substrate's valence edge.", "work_of_separation_J_per_m2": "The energy to part the interface into two relaxed slabs, with the film still strained.", "shortest_distance_across_A": "The shortest distance between an atom of the substrate and one of the film.", "interface_dipole_eV": "How far joining raises the film's levels against the substrate's, from where a common vacuum level puts them."}, "search": ["the learned potential PET-MAD, with D3's dispersion, relaxed 32 placings, and has a work of separation of 0.97 J/m² for this one", "GeTe ends, before relaxing and in one cell of its face, in GeTe, GeTe at 2.1 Å", "TaMoN ends, before relaxing and in one cell of its face, in N, Ta at 0.3 Å, Mo at 2.2 Å"], "other_endings": [], "bonding": "shortest distance across 2.68 Å (N–Ge, the film's atom first); contacts within 1.17 times their covalent radii and 0.7 Å of both atoms' shortest: Ta–Ge 3.9 per nm² at 2.76–2.84 Å, Ta–Te 3.9 per nm² at 2.92–3.14 Å", "structure": {"cell_A": [[4.32, 0.0, 0.0], [0.843, 18.006, 0.0], [0.0, 0.0, 50.4]], "symbols": "Ge Te Ge Te Ge Te Ge Te Ge Te Ge Te Ge Te Ge Te Ge Te Ge Te Ge Te Ge Te Ge Te Ge Te Ge Te Ge Te Ge Te Ge Te Ge Te Ge Te Ge Te Ge Te Ge Te Ge Te Ge Te Ge Te Ge Te Ge Te Ge Te Ge Te Ge Te Ge Te Ge Te N Ta Mo Mo Ta N N Ta Mo Mo Ta N N Ta Mo Mo Ta N N Ta Mo Mo Ta N N Ta Mo Mo Ta N N Ta Mo Mo Ta N N Ta Mo Mo Ta N N Ta Mo Mo Ta N N Ta Mo Mo Ta N N Ta Mo Mo Ta N N Ta Mo Mo Ta N N Ta Mo Mo Ta N N Ta Mo Mo Ta N N Ta Mo Mo Ta N N Ta Mo Mo Ta N N Ta Mo Mo Ta N", "substrate_atoms": 66, "positions_from_the_learned_potential_A": [[4.3, 6.07, 6.91], [4.1, 2.76, 6.64], [2.08, 2.94, 8.52], [2.08, 5.78, 8.72], [4.51, 6.08, 10.99], [4.14, 2.79, 10.91], [2.28, 2.99, 12.97], [2.13, 5.79, 12.97], [4.58, 5.99, 15.06], [4.15, 2.79, 15.06], [2.28, 2.99, 17.15], [2.13, 5.79, 17.15], [4.58, 5.99, 19.24], [4.15, 2.79, 19.24], [2.28, 2.99, 21.33], [2.13, 5.79, 21.33], [4.56, 5.98, 23.43], [4.13, 2.81, 23.44], [2.07, 3.06, 25.61], [2.22, 5.95, 25.43], [0.92, 6.43, 27.79], [4.11, 3.33, 27.53], [4.58, 12.07, 6.91], [4.39, 8.76, 6.64], [2.36, 8.94, 8.52], [2.36, 11.78, 8.72], [4.79, 12.08, 10.99], [4.42, 8.8, 10.91], [2.56, 8.99, 12.97], [2.41, 11.8, 12.97], [4.86, 11.99, 15.06], [4.43, 8.8, 15.06], [2.56, 8.99, 17.15], [2.41, 11.8, 17.15], [4.86, 11.99, 19.24], [4.43, 8.8, 19.24], [2.56, 8.99, 21.33], [2.41, 11.8, 21.33], [4.76, 11.96, 23.34], [4.45, 8.79, 23.38], [2.5, 8.83, 25.37], [2.45, 11.71, 25.28], [1.49, 11.44, 27.77], [4.36, 9.02, 27.49], [4.02, 0.07, 6.91], [4.67, 14.76, 6.64], [2.64, 14.94, 8.52], [2.65, 17.79, 8.72], [4.23, 0.08, 10.99], [4.7, 14.8, 10.91], [2.84, 14.99, 12.97], [2.7, 17.8, 12.97], [5.14, 17.99, 15.06], [4.71, 14.8, 15.06], [2.84, 14.99, 17.15], [2.7, 17.8, 17.15], [5.14, 17.99, 19.24], [4.71, 14.8, 19.24], [2.84, 14.99, 21.33], [2.7, 17.8, 21.33], [4.2, 0.05, 23.36], [4.64, 14.75, 23.52], [2.7, 14.54, 25.7], [2.58, 17.99, 26.07], [3.93, 0.57, 27.73], [4.58, 13.81, 27.64], [3.88, 4.44, 43.76], [3.99, 6.69, 43.39], [3.88, 4.44, 41.59], [3.99, 6.69, 40.12], [3.89, 4.44, 38.29], [3.99, 6.69, 37.95], [3.89, 4.44, 36.06], [3.99, 6.69, 35.72], [3.88, 4.46, 33.9], [3.98, 6.68, 32.39], [3.88, 4.37, 30.5], [3.96, 6.65, 30.25], [4.09, 8.94, 43.76], [4.2, 11.19, 43.39], [4.09, 8.94, 41.59], [4.2, 11.19, 40.12], [4.1, 8.94, 38.29], [4.2, 11.19, 37.95], [4.1, 8.94, 36.06], [4.2, 11.19, 35.72], [4.09, 8.93, 33.88], [4.2, 11.19, 32.41], [4.09, 8.94, 30.47], [4.19, 11.21, 30.27], [1.83, 6.69, 43.76], [1.93, 8.94, 43.39], [1.83, 6.69, 41.59], [1.93, 8.94, 40.12], [1.83, 6.69, 38.29], [1.94, 8.94, 37.95], [1.83, 6.69, 36.06], [1.94, 8.94, 35.72], [1.82, 6.69, 33.88], [1.93, 8.93, 32.4], [1.82, 6.66, 30.47], [1.94, 8.94, 30.27], [4.3, 13.44, 43.76], [4.41, 15.69, 43.39], [4.3, 13.44, 41.59], [4.41, 15.69, 40.12], [4.31, 13.44, 38.29], [4.41, 15.7, 37.95], [4.31, 13.44, 36.06], [4.41, 15.7, 35.72], [4.3, 13.43, 33.9], [4.42, 15.7, 32.45], [4.32, 13.51, 30.51], [4.42, 15.73, 30.3], [2.04, 11.19, 43.76], [2.15, 13.44, 43.39], [2.04, 11.19, 41.59], [2.14, 13.44, 40.12], [2.04, 11.19, 38.29], [2.15, 13.44, 37.95], [2.04, 11.19, 36.06], [2.15, 13.45, 35.72], [2.04, 11.18, 33.89], [2.15, 13.43, 32.44], [2.04, 11.21, 30.51], [2.17, 13.49, 30.32], [4.52, 17.94, 43.76], [3.78, 2.19, 43.39], [4.51, 17.94, 41.59], [3.77, 2.19, 40.12], [4.52, 17.95, 38.29], [3.78, 2.19, 37.95], [4.52, 17.95, 36.06], [3.78, 2.19, 35.72], [4.52, 17.94, 33.91], [3.78, 2.19, 32.47], [4.54, 17.95, 30.5], [3.78, 2.16, 30.36], [2.25, 15.69, 43.76], [2.36, 17.94, 43.39], [2.25, 15.69, 41.59], [2.35, 17.94, 40.12], [2.25, 15.7, 38.29], [2.36, 17.95, 37.95], [2.25, 15.7, 36.06], [2.36, 17.95, 35.72], [2.25, 15.69, 33.9], [2.36, 17.94, 32.44], [2.26, 15.72, 30.64], [2.38, 17.94, 30.27], [1.62, 2.19, 43.76], [1.72, 4.44, 43.39], [1.62, 2.19, 41.59], [1.72, 4.44, 40.12], [1.62, 2.19, 38.29], [1.73, 4.44, 37.95], [1.62, 2.19, 36.06], [1.73, 4.44, 35.72], [1.62, 2.19, 33.9], [1.72, 4.45, 32.42], [1.62, 2.17, 30.64], [1.73, 4.38, 30.28]], "relaxed_positions_A": [[4.3, 6.07, 6.91], [4.1, 2.76, 6.64], [2.08, 2.94, 8.52], [2.08, 5.78, 8.72], [4.51, 6.08, 10.99], [4.14, 2.79, 10.91], [2.28, 2.99, 12.97], [2.13, 5.79, 12.97], [4.58, 5.99, 15.06], [4.15, 2.79, 15.06], [2.28, 2.99, 17.15], [2.13, 5.79, 17.15], [4.58, 5.99, 19.24], [4.15, 2.79, 19.24], [2.28, 2.99, 21.33], [2.13, 5.79, 21.33], [4.6, 5.97, 23.47], [4.16, 2.79, 23.43], [2.19, 3.15, 25.59], [2.23, 5.94, 25.47], [0.84, 6.38, 27.87], [4.16, 3.31, 27.54], [4.58, 12.07, 6.91], [4.39, 8.76, 6.64], [2.36, 8.94, 8.52], [2.36, 11.78, 8.72], [4.79, 12.08, 10.99], [4.42, 8.8, 10.91], [2.56, 8.99, 12.97], [2.41, 11.8, 12.97], [4.86, 11.99, 15.06], [4.43, 8.8, 15.06], [2.56, 8.99, 17.15], [2.41, 11.8, 17.15], [4.86, 11.99, 19.24], [4.43, 8.8, 19.24], [2.56, 8.99, 21.33], [2.41, 11.8, 21.33], [4.79, 11.96, 23.32], [4.47, 8.78, 23.34], [2.56, 8.87, 25.34], [2.45, 11.68, 25.28], [1.45, 11.41, 27.77], [4.34, 8.99, 27.49], [4.02, 0.07, 6.91], [4.67, 14.76, 6.64], [2.64, 14.94, 8.52], [2.65, 17.79, 8.72], [4.23, 0.08, 10.99], [4.7, 14.8, 10.91], [2.84, 14.99, 12.97], [2.7, 17.8, 12.97], [5.14, 17.99, 15.06], [4.71, 14.8, 15.06], [2.84, 14.99, 17.15], [2.7, 17.8, 17.15], [5.14, 17.99, 19.24], [4.71, 14.8, 19.24], [2.84, 14.99, 21.33], [2.7, 17.8, 21.33], [4.28, 0.05, 23.4], [4.63, 14.75, 23.52], [2.7, 14.56, 25.7], [2.5, 17.76, 26.08], [3.88, 0.55, 27.72], [4.61, 13.84, 27.62], [3.85, 4.44, 43.74], [3.96, 6.69, 43.38], [3.85, 4.44, 41.57], [3.95, 6.69, 40.1], [3.85, 4.44, 38.27], [3.96, 6.69, 37.94], [3.85, 4.44, 36.04], [3.96, 6.69, 35.71], [3.85, 4.45, 33.87], [3.96, 6.69, 32.37], [3.83, 4.38, 30.48], [3.94, 6.67, 30.24], [4.06, 8.94, 43.74], [4.17, 11.19, 43.38], [4.06, 8.94, 41.57], [4.16, 11.19, 40.1], [4.06, 8.94, 38.27], [4.17, 11.19, 37.94], [4.06, 8.94, 36.04], [4.17, 11.19, 35.71], [4.07, 8.94, 33.86], [4.18, 11.2, 32.38], [4.06, 8.95, 30.48], [4.17, 11.22, 30.25], [1.8, 6.69, 43.74], [1.9, 8.94, 43.38], [1.8, 6.69, 41.57], [1.9, 8.94, 40.1], [1.8, 6.69, 38.27], [1.9, 8.94, 37.94], [1.8, 6.69, 36.04], [1.9, 8.94, 35.71], [1.8, 6.69, 33.86], [1.9, 8.94, 32.38], [1.79, 6.68, 30.44], [1.9, 8.95, 30.25], [4.27, 13.44, 43.74], [4.38, 15.69, 43.38], [4.27, 13.44, 41.57], [4.37, 15.69, 40.1], [4.28, 13.44, 38.27], [4.38, 15.7, 37.94], [4.27, 13.44, 36.04], [4.38, 15.7, 35.71], [4.28, 13.44, 33.88], [4.38, 15.71, 32.4], [4.28, 13.5, 30.5], [4.38, 15.73, 30.26], [2.01, 11.19, 43.74], [2.11, 13.44, 43.38], [2.01, 11.19, 41.57], [2.11, 13.44, 40.1], [2.01, 11.19, 38.27], [2.11, 13.44, 37.94], [2.01, 11.19, 36.04], [2.12, 13.45, 35.71], [2.01, 11.19, 33.87], [2.12, 13.45, 32.4], [2.02, 11.2, 30.5], [2.13, 13.48, 30.28], [4.48, 17.94, 43.74], [3.75, 2.19, 43.38], [4.48, 17.94, 41.57], [3.74, 2.18, 40.1], [4.49, 17.95, 38.27], [3.75, 2.19, 37.94], [4.49, 17.95, 36.04], [3.75, 2.19, 35.71], [4.48, 17.95, 33.88], [3.74, 2.18, 32.42], [4.49, 17.94, 30.48], [3.72, 2.16, 30.32], [2.22, 15.69, 43.74], [2.32, 17.94, 43.38], [2.22, 15.69, 41.57], [2.32, 17.94, 40.1], [2.22, 15.7, 38.27], [2.33, 17.95, 37.94], [2.22, 15.7, 36.04], [2.33, 17.95, 35.71], [2.22, 15.7, 33.87], [2.32, 17.95, 32.39], [2.22, 15.7, 30.59], [2.33, 17.95, 30.25], [1.59, 2.19, 43.74], [1.69, 4.44, 43.38], [1.58, 2.19, 41.57], [1.69, 4.44, 40.1], [1.59, 2.19, 38.27], [1.69, 4.44, 37.94], [1.59, 2.19, 36.04], [1.69, 4.44, 35.71], [1.58, 2.19, 33.88], [1.69, 4.44, 32.39], [1.57, 2.19, 30.59], [1.68, 4.4, 30.26]], "largest_force_eV_per_A": 0.05}, "notes_on_the_results": {"warnings": ["The comparison with measurements had no search of the whole zone, and took every spin–orbit shift from r²SCAN, so it doesn't test how the edges of GeTe are found here."]}, "run_times": ["structure search with the learned potential PET-MAD and D3 (162 atoms): 204 s on 16 vCPUs (AMD EPYC).", "r²SCAN+rVV10 potentials and edges of a bulk crystal in our DFT code (2 atoms): 11 s on 16 vCPUs (AMD EPYC).", "HSE06 band edges of a bulk crystal in our DFT code (2 atoms): 11 s on 16 vCPUs (AMD EPYC).", "r²SCAN+rVV10 relaxation of a slab in our DFT code, 3 runs (66 to 162 atoms): 109 to 1,099 s each on 16 vCPUs (AMD EPYC).", "r²SCAN+rVV10 single point of a slab in our DFT code (162 atoms): 256 s on 60 vCPUs (Intel Xeon).", "r²SCAN+rVV10 single point of a slab in our DFT code, 2 runs (66 to 96 atoms): 70 to 97 s each on 16 vCPUs (AMD EPYC, Intel Xeon).", "HSE06 band edges of GeTe, at listed points and over the zone, in our DFT code (2 atoms): 11 s on 16 vCPUs (AMD EPYC).", "HSE06 band edges of GeTe over the zone, without and with spin–orbit coupling, each started from r²SCAN, in our DFT code (2 atoms): 110 s on 16 vCPUs (Intel Xeon)."]}